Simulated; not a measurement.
{"reaction": "Al(CH3)3 + AlH3 → AlH(CH3)2 + AlH2(CH3)", "what": "Exchange of ligands in the gas: CH3 on Al changes places with H on the Al of AlH3.", "about": "One reaction of two uncharged molecules in the gas. The first is a precursor for atomic layer or chemical vapour deposition, a fragment of one or the product of its earlier exchanges, and the other a co-reactant, etchant, by-product or radical that it may meet. Such reactions run where doses overlap, and are only analogues of those on a surface. The reaction was listed by rule, so the same pair may react faster in another way, and its molecules may never have been made. Each is taken as a monomer, though some, such as BH3 and many of Al's, dimerise. Formulas show which atoms are joined, and no multiple bonds.", "method": {"program": "PySCF 2.15.1, in Gaussian basis sets with density fitting. Elements beyond Kr have scalar-relativistic core potentials, and lighter ones no relativity.", "search": "The learned potential OrbMol-v2 searched each molecule's shapes, conformers and spins. It sought the path from random guesses with the bonds half made, and by drawing the free molecules together, and followed each saddle down on both sides. Isomers of one complex are taken to interconvert freely.", "structures": "The lowest few forms of each molecule and the lowest path's saddles were relaxed in ωB97X-D3(BJ), in def2-TZVP with def2-SVP on C and H. So were that path's intermediates, and the reactants' complex and the deepest one where the potential binds them by over 34 kJ/mol, in one whole spin. That functional also gave the harmonic vibrations (by finite differences), the dipoles, the Mayer bond orders and the Hirshfeld charges, whose free atoms are spherical, spin-restricted Hartree–Fock ones.", "energies": "Single points on those structures in def2-TZVPD, with no counterpoise correction. ωB97M-V is the main method, and each molecule has the spin that is lowest in it. Open shells are unrestricted, and so is a singlet saddle, pair's complex or molecule with a partly filled d shell, where ωB97X-D3(BJ) finds that lower. Those states were tested for stability only in that functional, from which the others start. The d⁰ molecules of Cr, Ru and Os were tested too, unless a doubt says otherwise, but are taken as open shells only where all four functionals prefer that by 8 kJ/mol or more, since exact exchange favours it. Other singlet molecules are restricted and untested. r²SCAN has no exact exchange, and usually puts barriers too low. Spin–orbit coupling is left out, but for the levels of free O, OH and halogen atoms, which are from separate first-order PBE0 runs in our DFT code.", "CCSD(T)": "On restricted Hartree–Fock orbitals with a frozen core, in def2-TZVPP, plus MP2's change on going to def2-QZVPP. It isn't extrapolated to a complete basis. Transition metals' outer s and p shells, and the d shells of Ga to Br and In to I, are correlated in these valence bases with no counterpoise correction, which overbinds their saddles and complexes (by up to 26 kJ/mol, or 39%, in a few tests in MP2).", "thermal_terms": "Ideal gases at 1 bar, of rigid rotors with unscaled harmonic vibrations, each in one conformer. The entropy of modes under about 100 cm⁻¹ is damped by Grimme's formula. All the methods share these terms.", "rates": "Transition-state theory from the free reactants over each saddle, with Eckart's tunnelling. That is in series with their meeting, as hard spheres 5 Å across, and with the products' parting, by detailed balance with such a meeting (or for a single product, with its falling apart at kT/h). They're forward rates, in the limit of high pressure, with any complex in a steady state. An error of 10 kJ/mol changes one eightfold at 300 °C. The shared entropies' error can be tenfold too, and isn't in the spread."}, "known_errors": ["Against measurements on small molecules, ωB97M-V missed three of our five marks. Its reaction enthalpies are off by 7 kJ/mol on average (8%) in 27 cases with no transition metal, which passed, and by 20 (24%) in 14 with one, which missed. Its 16 rates of abstraction are off threefold on average, which passed. Its 12 other rates are off twentyfold, and their changes between like cases by 106%, which missed. The worst are its only two of transition metals: Ti(NMe2)4 with NH3 is ten million times too slow, for no known reason, and Fe(CO)4 with H2, which changes spin, 20,000 times too fast. Its 20 activation energies are off by 7 kJ/mol (42%), which missed. In that order CCSD(T), which lacks that Ti case, is off by 6%, 16%, elevenfold, eightfold and 21%. Four more cases have no calculated rate. Nearly all the rates are of silanes and germanes, and none is of Mo, W, Ru, Rh or Ir, nor of an exchange between centres, a silylation, an addition to an oxo or a transfer of O.", "In 47 random cases with a rate, most of them small, a separate search from other random starts gave one over ten times higher in 1 (2%), by 300,000 times, and over ten times lower in 2.", "DFT refines only the potential's lowest saddle for a stage, unless that fails. "], "molecules": {"Al(CH3)3": {"spin": "singlet", "reacting_bonds": ["Al–C 1.96 Å, order 1.05"], "dipole_D": 0.01, "symmetry_number": 6}, "AlH3": {"spin": "singlet", "reacting_bonds": ["Al–H 1.59 Å, order 0.95"], "charges_e": ["Al +0.49"], "dipole_D": 0.0, "symmetry_number": 6}, "AlH(CH3)2": {"spin": "singlet", "reacting_bonds": ["Al–H 1.59 Å, order 0.94"], "charges_e": ["Al +0.55"], "dipole_D": 0.75, "symmetry_number": 2}, "AlH2(CH3)": {"spin": "singlet", "reacting_bonds": ["Al–C 1.95 Å, order 1.07"], "charges_e": ["Al +0.52"], "dipole_D": 0.82, "symmetry_number": 2}}, "reaction_enthalpy_at_298_K_kJ_mol": {"ωB97M-V": -0.6, "PW6B95-D3(BJ)": -1.1, "PBE0-D3(BJ)": -1.0, "r²SCAN-D4": -1.2, "CCSD(T)": 0.2, "range": "1.4 kJ/mol, of values near zero", "signs": "too near zero to tell"}, "of_which_zero_point_kJ_mol": 1.7, "reaction_entropy_at_298_K_J_mol_K": 27.1, "ωB97M-V_reaction_free_energy_at_1_bar_kJ_mol": {"100 °C": -10.7, "200 °C": -13.5, "300 °C": -16.2, "400 °C": -18.9}, "paths": [{"whole_spin": "singlet", "tries": 64, "path": "The lowest found. A lower one may exist.", "stages": [{"no_barrier": "On the potential the free reactants can fall together into an intermediate with both the old and the new bonds with no barrier. ωB97X-D3(BJ) single points at 21 places on that approach, from +2 to -152 kJ/mol over those molecules in their lowest spins, show none over 4 kJ/mol, though one between two of them wouldn't show, and that functional and basis tend to bind more than ωB97M-V does."}, {"no_barrier": "On the potential the free products can fall together into an intermediate with both the old and the new bonds with no barrier. ωB97X-D3(BJ) single points at 16 places on that approach, from +2 to -149 kJ/mol over those molecules in their lowest spins, show none over 4 kJ/mol, though one between two of them wouldn't show, and that functional and basis tend to bind more than ωB97M-V does."}], "lowest_complexes_found": [{"what": "the products' complex", "enthalpy_over_the_free_reactants_at_298_K_kJ_mol": {"ωB97M-V": -140.3, "PW6B95-D3(BJ)": -151.6, "PBE0-D3(BJ)": -154.4, "r²SCAN-D4": -156.7, "range": "16.4 kJ/mol, 11% of their mean size", "signs": "agree"}, "entropy_at_298_K_J_mol_K": -148.2, "parting": ["Al–C 3.89 Å, order 0.00", "Al–H 1.73 Å, order 0.48"], "forming": ["Al–H 1.75 Å, order 0.45", "Al–C 1.95 Å, order 1.10"], "other_bonds_between_the_two": ["Al–Al 2.59 Å, order 0.32", "Al–H 1.75 Å, order 0.45"], "charge_on_the_first_reactants_atoms_e": -0.04}, {"what": "an intermediate with both the old and the new bonds", "enthalpy_over_the_free_reactants_at_298_K_kJ_mol": {"ωB97M-V": -114.8, "PW6B95-D3(BJ)": -123.7, "PBE0-D3(BJ)": -127.7, "r²SCAN-D4": -130.6, "range": "15.8 kJ/mol, 13% of their mean size", "signs": "agree"}, "entropy_at_298_K_J_mol_K": -151.8, "parting": ["Al–C 2.15 Å, order 0.56", "Al–H 1.71 Å, order 0.48"], "forming": ["Al–H 1.74 Å, order 0.44", "Al–C 2.11 Å, order 0.63"], "other_bonds_between_the_two": ["Al–Al 2.57 Å, order 0.28"], "charge_on_the_first_reactants_atoms_e": 0.07}]}], "rates": {"no_saddle": "The methods enter only by the reaction's free energy, so their agreement says nothing of the rate's error.", "°C": [100, 200, 300, 400], "log10_rate_constant_cm3_per_molecule_and_s": {"hard spheres": [-9.3, -9.3, -9.2, -9.2]}, "ωB97M-V_log10_chance_per_collision": [0.0, 0.0, 0.0, 0.0], "ωB97M-V_limited_at_300_°C_by": "the reactants' meeting, so this is only a ceiling, and the need to line up can make the real rate far lower"}, "doubts": ["Some of these results are doubtful; see the notes after them."], "notes_on_the_results": {"doubts": ["At 100 °C and 1 bar a complex's free energy in ωB97M-V is 74 kJ/mol under both the free reactants' and the products'. So once collisions have cooled it the pair can be held there, and the products may come far more slowly than this rate, which counts only free reactants."]}, "run_times": ["search over shapes, conformers and spins, with the learned potential OrbMol-v2, 4 runs (4 to 13 atoms): 13 to 26 s each on 4 vCPUs (AMD EPYC, Intel Xeon).", "ωB97X-D3(BJ) relaxations and vibrations, and single points in four functionals, in PySCF, 4 runs (4 to 13 atoms): 15 to 320 s each on 4 vCPUs (AMD EPYC).", "search for a reaction's path, with the learned potential OrbMol-v2 (17 atoms): 447 s on 16 vCPUs (AMD EPYC).", "ωB97X-D3(BJ) single points along a path, in PySCF, 2 runs (17 atoms): 105 to 155 s each on 8 vCPUs (AMD EPYC).", "ωB97X-D3(BJ) relaxation of a complex, its vibrations, and single points in four functionals, in PySCF, 2 runs (17 atoms): 401 to 450 s each on 8 vCPUs (AMD EPYC).", "CCSD(T) in a triple-zeta basis, and MP2 in that and a quadruple-zeta one, in PySCF (13 atoms): 398 s on 8 vCPUs (AMD EPYC).", "CCSD(T) in a triple-zeta basis, and MP2 in that and a quadruple-zeta one, in PySCF, 3 runs (4 to 10 atoms): 7 to 158 s each on 4 vCPUs (AMD EPYC)."]}